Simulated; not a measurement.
{"formula": "FrV2S4", "space_group": "Pnnm", "property": "orbital make-up of the electronic states", "method": {"name": "r²SCAN, with Löwdin's projections of the states", "program": "our DFT code", "known_error": "In our tests on 61 crystals, our DFT code and VASP agreed within 0.05 eV on a centre and 1 point on a share nine times in ten, but another choice of orbitals often changes a share by 10 to 60% of itself, and typically moves a centre by 0.1 eV, or by 0.3 for an early metal's d and 0.7 for a metal's p."}, "notes": ["Our DFT code projects the states on free atoms' orbitals, made orthogonal by Löwdin's method, and our own script averages over energy, so counts and shares are approximate.", "A shell's centre is the mean energy of the middle 80% of its filled states, over all its element's atoms, and its marks are the means around their 10% and 90% points. Its count includes its share of the bonds, so a formally empty shell has one too.", "Energies are from the valence-band top, and states are counted down to −17 eV. A shell may have gaps between its marks, so its centre is a mean and needn't be a level. Weight in a distant band can pull a mark far out, and the centre too.", "The shares of the highest filled and the lowest empty state are means over any states that are degenerate with them. Those within 0.3 eV can differ, since a flatter band nearby can outweigh that state.", "The rest of the states lies in shells that aren't named, such as most elements' outer s, or in no orbital, as between the atoms. Most metals' empty p shells aren't projected on, so their neighbours' counts and shares take in part of that weight.", "The values leave out spin–orbit coupling.", "The remaining notes are on the crystal's structure and ground state.", "Nearly all the compounds of Fr from which the hull is built are copies of like elements' compounds, so a missing competing phase is likelier than usual.", "r²SCAN can choose the wrong magnetic order, or give one to a crystal that really has none."], "caution": "The crystal's structure or ground state is in some doubt; see the notes after the results.", "structure": {"cell": {"a": 5.564, "b": 17.543, "c": 3.404}, "sites": [["Fr", "2a", 0, 0, 0], ["V", "4g", 0.0395, 0.2501, 0], ["S", "4g", 0.3742, 0.3315, 0], ["S", "4g", 0.3761, 0.1666, 0]], "relaxed_in": "r²SCAN", "starting_structure": "a guess, made by putting other elements into another crystal's structure, with its cell estimated from like compounds, by learned potentials and a fit to DFT's volumes"}, "values": {"filled_shells": {"V 3d": {"electrons_per_atom": 3.8, "centre_eV": -2.39, "lower_mark_eV": -6.3, "upper_mark_eV": -0.4}, "S 3p": {"electrons_per_atom": 4.6, "centre_eV": -3.41, "lower_mark_eV": -5.4, "upper_mark_eV": -1.6}}, "shares_within_0.3_eV_of_the_valence_band_top_percent": {"V 3d": 80, "S 3p": 15, "the rest": 6}, "shares_within_0.3_eV_of_the_conduction_band_bottom_percent": {"V 3d": 84, "S 3p": 10, "the rest": 5}, "shares_of_the_highest_filled_state_percent": {"V 3d": 74, "S 3p": 17, "the rest": 9}, "shares_of_the_lowest_empty_state_percent": {"V 3d": 83, "S 3p": 10, "the rest": 8}}, "ground_state": {"method": "r²SCAN", "program": "our DFT code", "energy_above_hull_meV_per_atom": 94, "magnetic_order": "antiferromagnetic"}, "notes_on_the_results": {"notes": ["The remaining notes are on the crystal's structure and ground state.", "Another structure of this formula, one built by analogy with a form of NaV₂S₄, in space group Pm, lies 34 meV per atom below the crystal.", "In its magnetic order, a distortion shifts atoms by up to 0.01 Å, which is averaged out in the structure that is given.", "Calculated moments can open a gap as narrow as this crystal's in one that is really a metal, as r²SCAN's do in TaSe₂, though a real gap may also be wider."]}, "run_times": {"this_property": ["Our DFT code, r²SCAN single point with density of states (28 atoms, 81 k-points, 320-point k-mesh for the density of states, spin-polarised): 11 min on 16 vCPUs (Intel Xeon)."]}}